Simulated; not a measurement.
{"series": "Paramagnetic pairs with an interstitial O in crystalline InGaZnO₄, with Ga and Zn ordered in rows, at the charge +1", "what_changes": "its partner (a small v is a vacancy)", "about": "These values are gathered from the members' own records, and the series may have further members that aren't given here. A pair of members is compared in the methods that have both. The methods disagree on it if two put it in opposite orders, each by more than any stated margin, and it's otherwise too close to tell if one is within that margin. Signs are counted likewise. A percentage is null where the mean size is within the margin. Agreement between methods doesn't show that they're right.", "quantities": [{"quantity": "the principal hyperfine coupling of ⁶⁹Ga, for the shell and along the axis where it's largest in HSE06, in MHz", "methods_and_checks": ["These are calculated by DFT in VASP, in HSE06, a dielectric-dependent PBE0, r²SCAN and PBEsol, all at HSE06's static structure, with no spin–orbit coupling. Even in the hybrids, a small isotropic part can be off by tens of per cent or more for that reason, as each record's tests on radicals show. Each cell has one k-point. For the same spin density a coupling goes as 1/S. Against measured couplings, HSE06's median error in size was 7% for nuclei other than transition-metal guests' own, which passed our check, and 39% for those, which missed it: d³ and d⁵ ions were too small, and the d⁷ and d⁸ ions of Co, Ni and Cu too large."], "members": [{"member": "Al_Ga, S = 1/2", "HSE06": -1.45, "DD-PBE0": -1.45, "r²SCAN": -2.71, "PBEsol": -3.66}, {"member": "Mg_Zn, S = 1/2", "HSE06": -6.03, "DD-PBE0": -5.86, "r²SCAN": -10.1, "PBEsol": -7.87}], "agreement": {"margin": 1.0, "all methods": {"on_each_member's_sign": {"agree": 2, "disagree": 0}, "on_each_pair's_order": {"agree": 1, "disagree": 0}}, "DD-PBE0 against HSE06": {"on_each_member's_sign": {"agree": 2, "disagree": 0}, "on_each_pair's_order": {"agree": 1, "disagree": 0}, "mean_difference": 0.085, "mean_absolute_difference_as_percent_of_the_mean_size": 2.3, "mean_absolute_difference_in_changes_between_members_as_percent_of_their_mean_size": 3.7}, "r²SCAN against HSE06": {"on_each_member's_sign": {"agree": 2, "disagree": 0}, "on_each_pair's_order": {"agree": 1, "disagree": 0}, "mean_difference": -2.66, "mean_absolute_difference_as_percent_of_the_mean_size": 71.3, "mean_absolute_difference_in_changes_between_members_as_percent_of_their_mean_size": 61.4}, "PBEsol against HSE06": {"on_each_member's_sign": {"agree": 2, "disagree": 0}, "on_each_pair's_order": {"agree": 1, "disagree": 0}, "mean_difference": -2.02, "mean_absolute_difference_as_percent_of_the_mean_size": 54.1, "mean_absolute_difference_in_changes_between_members_as_percent_of_their_mean_size": 8.1}}}, {"quantity": "the principal hyperfine coupling of ¹¹⁵In, for the shell and along the axis where it's largest in HSE06, in MHz", "methods_and_checks": ["These are calculated by DFT in VASP, in HSE06, a dielectric-dependent PBE0, r²SCAN and PBEsol, all at HSE06's static structure, with no spin–orbit coupling. Even in the hybrids, a small isotropic part can be off by tens of per cent or more for that reason, as each record's tests on radicals show. Each cell has one k-point. For the same spin density a coupling goes as 1/S. Against measured couplings, HSE06's median error in size was 7% for nuclei other than transition-metal guests' own, which passed our check, and 39% for those, which missed it: d³ and d⁵ ions were too small, and the d⁷ and d⁸ ions of Co, Ni and Cu too large."], "members": [{"member": "Al_Ga, S = 1/2", "HSE06": -77.5, "DD-PBE0": -75.8, "r²SCAN": -90.7, "PBEsol": -56.4}, {"member": "Mg_Zn, S = 1/2", "HSE06": -27.4, "DD-PBE0": -26.6, "r²SCAN": -36.6, "PBEsol": -35.4}], "agreement": {"margin": 1.0, "all methods": {"on_each_member's_sign": {"agree": 2, "disagree": 0}, "on_each_pair's_order": {"agree": 1, "disagree": 0}}, "DD-PBE0 against HSE06": {"on_each_member's_sign": {"agree": 2, "disagree": 0}, "on_each_pair's_order": {"agree": 1, "disagree": 0}, "mean_difference": 1.25, "mean_absolute_difference_as_percent_of_the_mean_size": 2.4, "mean_absolute_difference_in_changes_between_members_as_percent_of_their_mean_size": 1.8}, "r²SCAN against HSE06": {"on_each_member's_sign": {"agree": 2, "disagree": 0}, "on_each_pair's_order": {"agree": 1, "disagree": 0}, "mean_difference": -11.2, "mean_absolute_difference_as_percent_of_the_mean_size": 21.4, "mean_absolute_difference_in_changes_between_members_as_percent_of_their_mean_size": 8.0}, "PBEsol against HSE06": {"on_each_member's_sign": {"agree": 2, "disagree": 0}, "on_each_pair's_order": {"agree": 1, "disagree": 0}, "mean_difference": 6.55, "mean_absolute_difference_as_percent_of_the_mean_size": 27.7, "mean_absolute_difference_in_changes_between_members_as_percent_of_their_mean_size": 58.1}}}, {"quantity": "the principal hyperfine coupling of ¹⁷O, for the shell and along the axis where it's largest in HSE06, in MHz", "methods_and_checks": ["These are calculated by DFT in VASP, in HSE06, a dielectric-dependent PBE0, r²SCAN and PBEsol, all at HSE06's static structure, with no spin–orbit coupling. Even in the hybrids, a small isotropic part can be off by tens of per cent or more for that reason, as each record's tests on radicals show. Each cell has one k-point. For the same spin density a coupling goes as 1/S. Against measured couplings, HSE06's median error in size was 7% for nuclei other than transition-metal guests' own, which passed our check, and 39% for those, which missed it: d³ and d⁵ ions were too small, and the d⁷ and d⁸ ions of Co, Ni and Cu too large."], "members": [{"member": "Al_Ga, S = 1/2", "HSE06": -210.0, "DD-PBE0": -209.0, "r²SCAN": -211.0, "PBEsol": -151.0}, {"member": "Mg_Zn, S = 1/2", "HSE06": -208.0, "DD-PBE0": -207.0, "r²SCAN": -214.0, "PBEsol": -157.0}], "agreement": {"margin": 1.0, "all methods": {"on_each_member's_sign": {"agree": 2, "disagree": 0}, "on_each_pair's_order": {"agree": 0, "disagree": 1}}, "DD-PBE0 against HSE06": {"on_each_member's_sign": {"agree": 2, "disagree": 0}, "on_each_pair's_order": {"agree": 1, "disagree": 0}, "mean_difference": 1.0, "mean_absolute_difference_as_percent_of_the_mean_size": 0.5, "mean_absolute_difference_in_changes_between_members_as_percent_of_their_mean_size": 0.0}, "r²SCAN against HSE06": {"on_each_member's_sign": {"agree": 2, "disagree": 0}, "on_each_pair's_order": {"agree": 0, "disagree": 1}, "mean_difference": -3.5, "mean_absolute_difference_as_percent_of_the_mean_size": 1.7, "mean_absolute_difference_in_changes_between_members_as_percent_of_their_mean_size": 250.0}, "PBEsol against HSE06": {"on_each_member's_sign": {"agree": 2, "disagree": 0}, "on_each_pair's_order": {"agree": 0, "disagree": 1}, "mean_difference": 55.0, "mean_absolute_difference_as_percent_of_the_mean_size": 26.3, "mean_absolute_difference_in_changes_between_members_as_percent_of_their_mean_size": 400.0}}}]}